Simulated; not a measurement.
{"film": "amorphous In–Zn oxide (In:Zn = 1:2)", "defect": "two H in an oxygen vacancy", "series": "Pairs of H in oxygen vacancies in amorphous In–Zn oxide (In:Zn = 1:2), from site to site", "method": "Plane-wave PAW DFT in our DFT code, at the one k-point (¼, ¼, ¼) and at the film's own fixed lattice. r²SCAN found the structures, with the middle of a smooth cutoff at 330 eV in the searches and then at 540 eV. HSE06, DD-PBE0 and HISS are single points at those structures, at 510 eV. DD-PBE0 has 1/ε∞ = 0.249 of exact exchange, by the film's calculated ε∞, and HISS is a double range-separated hybrid. An even number of electrons was relaxed without spin, and then tested for a lower magnetic state in r²SCAN, but in the hybrids only at saddles with a narrow gap. \"HSE06, relaxed\" is no single point, but has each structure converged again in HSE06. At each charge DFT relaxed starting structures about the site, and for a full shell that stayed there a learned potential proposed more. The lowest form at the site was taken, which needn't be the lowest in the cell. Where hops were searched, it then settled, step by step, into any lower minimum that it reaches with its electrons kept, either over less than 0.2 eV or, if that minimum is no hop away, by a way no higher than its lowest hop. Values are for the settled form unless they say otherwise. At charge 0 only forms with both H on metals were searched, and others may lie lower. At +2, which was searched less widely, the pair is H₂, or one H on metal with a hydroxyl near it. A hop moves an O or H by over 1.5 Å to another site, or changes what an H is bonded to. It keeps any trapped electrons at every minimum and saddle on its way, and in r²SCAN has a barrier back of at least 0.15 eV. Its barrier is r²SCAN's highest saddle over the start, with no zero-point energy or correction for images. Where it has several, those within 0.1 eV of that one were tested too, and some lower ones, as where its prefactor is large. Its rate adds the waiting time over any of them that lengthens the wait by a quarter or more in some method. An untested one may still be the slowest. A rate is along that one way, and counts no time in any minimum but the start. A hop's end may fall further. A single hop may be undone, so these aren't the activation energies of diffusion. Climbing-image nudged elastic bands (NEBs) ran towards the likeliest neighbouring minima. A saddle was sought at each hump, and any that converged was relaxed down both sides, until saddles, or NEBs with no hump, joined the two ends, or a few rounds had run. The lowest hops found are given, with each sort of end in turn. Rates are from harmonic transition-state theory with quantum modes and no thermal expansion, times Skodje and Truhlar's tunnelling factor for a parabolic barrier. A prefactor is one saddle's rate divided by exp(−barrier/kT), so it includes the zero-point energy, which the barrier leaves out. Every method's rate has r²SCAN's prefactor, in which any other mode within 15 cm⁻¹ of zero counts as 15. The modes are the whole cell's, at the lower cutoff. Structures and charges are r²SCAN's. In, Ga and Zn count as bonded to O within 2.65, 2.35 and 2.5 Å, and to H within 2.45, 2.2 and 2.25. A bond to O is broken or made if it passes that by 0.15 Å on both sides. Coordinates are in Å from the O, the vacant site, the H or the middle of two H.", "film's_making": "The film is modelled by 7 cubic, periodic and stoichiometric cells of 156 atoms, with no surface and no hydrogen of their own. A learned potential cooled each from a melt, at 10 K/ps from 1,900 to 700 K, at no pressure. 1 more of this film's cells was dropped for beginning to crystallise. r²SCAN relaxed the cells to zero pressure, though a cube keeps a shear stress of about 1 GPa, and aged them: it put a vacancy (neutral, and +2) or a proton at each O, or a hydride beside each metal atom, relaxed, undid that and relaxed again, and kept any form that was over 0.04 eV lower with no O–O or metal–metal bond. A wider search can still find lower ones. A sputtered or ALD film isn't made so, and its structure may differ.", "known_errors": "At 34 sites r²SCAN's search was repeated with twice the effort and another seed. Of their 50 lowest barriers, 37 stayed within 0.05 eV. The rest moved by a median of 24%, and three several-fold, mostly as the defect began in another form. At the full cutoff and with opposite finite differences, 12 hops' r²SCAN prefactors moved by 0.08 of a decade (root mean square; 20%), but the harmonic approximation itself wasn't tested. Converged again in cells eight times as large, in r²SCAN at the lower cutoff, 61 barriers moved by 0.10 eV (root mean square; 12% of their mean), and most where the defect rearranges the film widely. Nine more had saddles whose filled level lay over r²SCAN's conduction edge or within 0.3 eV of it, and at least four of those ionised. Even with their electrons kept at the defect, the nine fell by 25% on average (17% in HSE06 at those structures), and two by over 75%. At the same structures, 31 r²SCAN barriers differed in VASP by 0.05 eV (root mean square; 6%). Against the RPA at the same structures, 36 barriers of defects with H were on average 12% lower in r²SCAN, and 7 to 8% in HSE06 and DD-PBE0, while HISS's scattered by 12%. For 24 of bare vacancies, the root mean square difference was 5% in HSE06 and DD-PBE0, 10% in r²SCAN and 14% in HISS.", "lab_check": "We found no measured barrier or rate that is known to be this defect's, so these values are unchecked. Models of films' anneals and transistors' drift that were built on like calculations have missed their tests against measurements.", "cell": {"atoms": "In24 Zn48 O84", "side_Å": 12.53, "film's_density_g/cm³": 6.17}, "site": "cell 2, site 96 (In2Zn2), an O that was chosen at random, apart from its cell's others", "charges": [{"charge": "0", "start": {"vacant_O_site_in_the_perfect_film,_which_isn't_the_chosen_one": {"its_metals_(and_how_many_O_each_has)": "In at 2.17 Å (5 O), In at 2.26 Å (6 O), In at 2.30 Å (6 O), In at 2.37 Å (6 O)", "Bader_charge_e": -1.3, "electron's_potential_energy_over_the_mean_at_O_eV": 0.5}, "hydrogen_is": "two H on metals", "hydrogen": [{"nearest_O_Å": 2.58, "its_metals": "Zn at 1.73 Å (3 O), In at 1.82 Å (3 O)", "other_H_Å": 2.759, "Bader_charge_e": -0.41}, {"nearest_O_Å": 2.74, "its_metals": "Zn at 1.68 Å (3 O), Zn at 1.76 Å (3 O), In at 1.97 Å (3 O)", "other_H_Å": 2.759, "Bader_charge_e": -0.46}]}, "search": "91 relaxations at neighbouring places, 45 NEBs and 42 saddles", "ionising": "It can give electrons to the conduction band, as it becomes one H on metal and a hydroxyl. In r²SCAN the lowest such way found has its top 1.73 eV over the start. That is only an upper bound, and has no rate, since the band lies well over its true edge at this k-point.", "hops": [{"hop": "from two H on metals to one H on metal and a hydroxyl", "saddles_on_the_way": 3, "H_moves_Å": [0.09, 1.54], "film's_change": {"furthest_move": "O by 1.18 Å", "move_over_0.5_Å": "3 O, 2 In and 1 Zn", "bonds_broken": "3 In–O and 2 Zn–O", "bonds_made": "4 In–O and 2 Zn–O"}, "saddle": {"its_unstable_mode_moves_most": "H", "hydrogen": [{"nearest_O_Å": 2.54, "its_metals": "Zn at 1.78 Å (3 O), In at 1.89 Å (3 O)", "other_H_Å": 3.247, "Bader_charge_e": -0.44}, {"nearest_O_Å": 1.429, "next_O_Å": 2.51, "between_those_O_Å": 2.78, "nearest_O's_metals": "Zn at 1.99 Å (4 O), In at 2.11 Å (6 O), In at 2.12 Å (6 O)", "its_metals": "Zn at 1.84 Å (3 O), Zn at 1.93 Å (3 O), In at 2.27 Å (3 O)", "other_H_Å": 3.247, "Bader_charge_e": -0.09}], "atoms_within_3.5_Å_of_the_moving_H_xyz": "H 0.00 0.00 0.00; O -0.83 -0.99 0.61; Zn -0.06 1.83 0.13; Zn 1.66 -0.19 0.98; In 0.98 0.24 -2.04; O -0.72 1.46 1.91; O -0.43 -1.46 -2.03; O 1.87 -1.99 0.20; Zn -2.73 -0.45 0.41; In -0.26 -2.82 -0.26; In -0.97 -0.93 2.72; O 1.18 -0.30 2.87; H 2.73 -0.38 -1.72; O -1.65 2.76 -0.73; O 0.74 2.26 -2.43; O 3.35 0.77 0.52; Zn -2.08 -0.59 -2.75", "imaginary_wavenumber_cm⁻¹": 1241}, "end": {"hydrogen_is": "one H on metal and a hydroxyl", "hydrogen": [{"nearest_O_Å": 2.493, "its_metals": "Zn at 1.74 Å (3 O), In at 1.96 Å (3 O), Zn at 2.20 Å (4 O)", "other_H_Å": 3.778, "Bader_charge_e": -0.45}, {"nearest_O_Å": 0.986, "next_O_Å": 2.43, "between_those_O_Å": 2.69, "nearest_O's_metals": "Zn at 2.05 Å (4 O), In at 2.16 Å (6 O), In at 2.16 Å (6 O)", "other_H_Å": 3.778, "Bader_charge_e": 0.51}], "trapped_electrons": {"of_the_highest_filled_level": "Zn with 3 O has 13% (and gains 0.42 e), In with 3 O has 11% (and gains 0.55 e), Zn with 3 O has 8% (and gains 0.22 e)", "closest_of_those_metals": "Zn–Zn at 2.69 Å, against 2.86 in the perfect film"}}, "end_over_the_start_eV": {"r²SCAN": 0.34, "HSE06": 0.22, "DD-PBE0": 0.23, "HISS": 0.46, "HSE06, relaxed": 0.22}, "barrier_eV": {"r²SCAN": 1.01, "HSE06": 0.96, "DD-PBE0": 0.97, "HISS": 1.21, "HSE06, relaxed": 0.96}, "barrier's_range_across_methods": {"eV": 0.25, "percent_of_their_mean": 24}, "zero-point_change_eV": -0.09, "rates": {"100 °C": {"prefactor_THz": 310.0, "log10_of_the_rate_per_second": {"HSE06": 1.5, "DD-PBE0": 1.4, "HISS": -1.8, "HSE06, relaxed": 1.6}, "range_in_decades": 3.4, "H's_rate_over_D's": 4.6}, "250 °C": {"prefactor_THz": 85.0, "log10_of_the_rate_per_second": {"HSE06": 4.7, "DD-PBE0": 4.6, "HISS": 2.3, "HSE06, relaxed": 4.7}, "range_in_decades": 2.4, "H's_rate_over_D's": 2.5}, "400 °C": {"prefactor_THz": 52.0, "log10_of_the_rate_per_second": {"HSE06": 6.5, "DD-PBE0": 6.5, "HISS": 4.7, "HSE06, relaxed": 6.6}, "range_in_decades": 1.9, "H's_rate_over_D's": 2.0}}, "notes": ["At the saddle, in r²SCAN, the highest filled level lies over the conduction edge or within 0.3 eV of it, so in a larger cell the band may take its electrons.", "At the end, in r²SCAN, the highest filled level lies over the conduction edge or within 0.3 eV of it, so in a larger cell the band may take its electrons."]}, {"hop": "H moves among the metals", "saddles_on_the_way": 5, "H_moves_Å": [2.11, 0.3], "film's_change": {"furthest_move": "O by 1.03 Å", "move_over_0.5_Å": "2 O, 1 Zn and 1 In", "bonds_broken": "1 Zn–O", "bonds_made": "1 In–O"}, "saddle": {"its_unstable_mode_moves_most": "O", "hydrogen": [{"nearest_O_Å": 2.46, "its_metals": "Zn at 1.61 Å (3 O), In at 2.17 Å (4 O)", "other_H_Å": 4.501, "Bader_charge_e": -0.44}, {"nearest_O_Å": 2.713, "its_metals": "Zn at 1.71 Å (3 O), Zn at 1.77 Å (3 O), In at 2.02 Å (4 O)", "other_H_Å": 4.501, "Bader_charge_e": -0.44}], "moving_O's_metals": "Zn at 1.87 Å (4 O), Zn at 1.90 Å (4 O), In at 2.12 Å (6 O)", "atoms_within_3.5_Å_of_the_moving_O_xyz": "O 0.00 0.00 0.00; Zn -1.84 0.28 -0.20; Zn 1.55 0.60 0.91; In 0.02 -2.12 0.00; O 2.41 0.62 -0.91; O -2.15 -1.76 -0.26; In 1.22 1.67 -2.17; O 2.17 -2.12 0.30; O -2.63 0.34 1.65; O -0.58 -2.26 2.12; O 0.63 -2.44 -2.06; O 1.72 2.38 1.61; O -2.70 1.84 -0.84; O 2.15 -0.28 2.58; Zn 0.47 -1.00 3.21; O -0.76 1.43 -3.05; In 2.75 -1.44 -1.60", "imaginary_wavenumber_cm⁻¹": 74}, "end": {"hydrogen_is": "two H on metals", "hydrogen": [{"nearest_O_Å": 2.483, "its_metals": "Zn at 1.62 Å (3 O), In at 2.15 Å (4 O)", "other_H_Å": 4.641, "Bader_charge_e": -0.45}, {"nearest_O_Å": 2.723, "its_metals": "Zn at 1.70 Å (3 O), In at 1.94 Å (4 O), Zn at 2.00 Å (4 O)", "other_H_Å": 4.641, "Bader_charge_e": -0.44}]}, "end_over_the_start_eV": {"r²SCAN": 0.68, "HSE06": 0.8, "DD-PBE0": 0.8, "HISS": 0.88, "HSE06, relaxed": 0.79}, "barrier_eV": {"r²SCAN": 1.08, "HSE06": 1.21, "DD-PBE0": 1.21, "HISS": 1.24, "HSE06, relaxed": 1.2}, "barrier's_range_across_methods": {"eV": 0.17, "percent_of_their_mean": 14}, "zero-point_change_eV": -0.03, "rates": {"100 °C": {"prefactor_THz": 31.0, "log10_of_the_rate_per_second": {"r²SCAN": -1.1, "HSE06": -2.9, "DD-PBE0": -2.8, "HISS": -3.3, "HSE06, relaxed": -2.7}, "range_in_decades": 2.2, "H's_rate_over_D's": 1.3}, "250 °C": {"prefactor_THz": 26.0, "log10_of_the_rate_per_second": {"r²SCAN": 3.0, "HSE06": 1.8, "DD-PBE0": 1.8, "HISS": 1.4, "HSE06, relaxed": 1.9}, "range_in_decades": 1.6, "H's_rate_over_D's": 1.2}, "400 °C": {"prefactor_THz": 24.0, "log10_of_the_rate_per_second": {"r²SCAN": 5.3, "HSE06": 4.3, "DD-PBE0": 4.4, "HISS": 4.1, "HSE06, relaxed": 4.4}, "range_in_decades": 1.2, "H's_rate_over_D's": 1.1}}}, {"hop": "from two H on metals to H₂", "saddles_on_the_way": 4, "H_moves_Å": [0.51, 2.67], "film's_change": {"furthest_move": "O by 1.52 Å", "move_over_0.5_Å": "6 O, 4 In and 2 Zn", "bonds_broken": "4 In–O and 1 Zn–O", "bonds_made": "4 In–O and 1 Zn–O"}, "saddle": {"its_unstable_mode_moves_most": "H", "hydrogen": [{"nearest_O_Å": 2.48, "its_metals": "Zn at 1.66 Å (3 O)", "other_H_Å": 1.21, "Bader_charge_e": -0.31}, {"nearest_O_Å": 2.761, "its_metals": "In at 1.95 Å (4 O), Zn at 2.05 Å (3 O)", "other_H_Å": 1.21, "Bader_charge_e": -0.18}], "atoms_within_3.5_Å_of_the_moving_H_xyz": "H 0.00 0.00 0.00; H 1.16 -0.32 -0.12; In -1.28 -0.35 -1.42; Zn -1.50 0.93 1.05; Zn -0.16 -1.26 2.26; Zn 2.65 0.34 -0.45; O -0.08 2.35 1.45; O 1.49 -0.21 2.33; O -0.11 -1.48 -2.75; O 0.36 -2.88 1.21; In 0.52 3.20 -0.30; O -1.03 1.35 -2.82; O -2.08 -2.38 -0.95; O -2.16 -1.84 1.86; O 2.60 2.20 0.29", "imaginary_wavenumber_cm⁻¹": 1088}, "end": {"hydrogen_is": "H₂", "hydrogen": [{"nearest_O_Å": 2.124, "other_H_Å": 0.754, "Bader_charge_e": 0.06}, {"nearest_O_Å": 2.336, "its_metals": "Zn at 2.13 Å (3 O)", "other_H_Å": 0.754, "Bader_charge_e": -0.08}], "trapped_electrons": {"of_the_highest_filled_level": "In with 3 O has 17% (and gains 0.73 e), Zn with 3 O has 13% (and gains 0.34 e)", "closest_of_those_metals": "In–Zn at 2.64 Å, against 3.24 in the perfect film"}}, "end_over_the_start_eV": {"r²SCAN": 0.28, "HSE06": 0.34, "DD-PBE0": 0.34, "HISS": 0.56, "HSE06, relaxed": 0.34}, "barrier_eV": {"r²SCAN": 1.51, "HSE06": 1.64, "DD-PBE0": 1.64, "HISS": 1.88, "HSE06, relaxed": 1.63}, "barrier's_range_across_methods": {"eV": 0.37, "percent_of_their_mean": 22}, "zero-point_change_eV": -0.14, "rates": {"100 °C": {"prefactor_THz": 1300.0, "log10_of_the_rate_per_second": {"r²SCAN": -5.2, "HSE06": -7.0, "DD-PBE0": -7.1, "HISS": -10.3, "HSE06, relaxed": -6.9}, "range_in_decades": 5.0, "H's_rate_over_D's": 4.4}, "250 °C": {"prefactor_THz": 360.0, "log10_of_the_rate_per_second": {"r²SCAN": 0.1, "HSE06": -1.2, "DD-PBE0": -1.3, "HISS": -3.5, "HSE06, relaxed": -1.2}, "range_in_decades": 3.6, "H's_rate_over_D's": 2.5}, "400 °C": {"prefactor_THz": 210.0, "log10_of_the_rate_per_second": {"r²SCAN": 3.1, "HSE06": 2.1, "DD-PBE0": 2.0, "HISS": 0.3, "HSE06, relaxed": 2.1}, "range_in_decades": 2.8, "H's_rate_over_D's": 2.0}}}]}], "note_on_the_runs": "A run of rough relaxations has up to four, with the time of all and the steps of the longest.", "run_times": ["rough r²SCAN relaxations of a search, in our DFT code, 24 runs (157 atoms): 395 to 2,547 s each on 4 vCPUs (AMD EPYC, Intel Xeon).", "rough r²SCAN bands, with their saddles and descents, in our DFT code, 31 runs (157 atoms): 137 to 2,601 s each on 8 vCPUs (AMD EPYC, Intel Xeon).", "rough r²SCAN bands, with their saddles and descents, in our DFT code, 14 runs (157 atoms): 117 to 2,714 s each on 4 vCPUs (AMD EPYC, Intel Xeon).", "r²SCAN saddle search and single point, in our DFT code, 4 runs (157 atoms): 376 to 608 s each on 8 vCPUs (Intel Xeon).", "single points in HSE06, DD-PBE0, HISS, with the search for lower states, in our DFT code, 6 runs (157 atoms): 37 to 125 s each on one H100.", "HSE06 saddle search and single point, in our DFT code, 3 runs (157 atoms): 26 to 27 s each on one H100.", "r²SCAN relaxation and single point, in our DFT code, 3 runs (157 atoms): 313 to 425 s each on 8 vCPUs (Intel Xeon).", "HSE06 relaxation and single point, in our DFT code, 3 runs (157 atoms): 22 to 38 s each on one H100.", "the whole cell's rough r²SCAN force constants, by finite differences, in our DFT code, 4 runs (157 atoms): 157 to 191 s each on one H100."]}